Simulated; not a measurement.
{"series": "Ti clusters on bare TiN(111), ending in Ti", "what_changes": "the number of atoms", "about": "These values are gathered from the members' own records, and the series may have further members that aren't given here. A pair of members is compared in the methods that have both. The methods disagree on it if two put it in opposite orders, each by more than any stated margin, and it's otherwise too close to tell if one is within that margin. Signs are counted likewise. A percentage is null where the mean size is within the margin. Agreement between methods doesn't show that they're right.", "quantities": [{"quantity": "binding of the last atom, against a lone adatom, in eV", "methods_and_checks": ["Slab DFT in our DFT code, on the lowest flat and heaped clusters that a search with learned potentials and DFT found. Each semilocal method relaxed those, and any hybrid's or VASP's values are single points. A positive binding is a gain. One that breaks or much stretches a bond of the slab counts as reacted, and is used only where no other was found, or where most clusters react. A cluster is heaped if an atom sits on top of others, or stands over 1.2 Å above one and clearly further from the slab, so an upright one counts. Any other is called flat, and can be tilted, puckered or even three-dimensional. Either may be a saddle. This method missed our own marks against measurements. In r²SCAN+rVV10, dimers' binding on metals had a median error of 47% (0.09 eV; always guessing the measured median gives 34%), too strong in 6 of 14, with the right sign in 10 of 11 changes over 0.1 eV. Lone atoms' binding, nearly all on metals, had a median error of 26% (0.53 eV; always guessing the measured median gives 15%), too strong in 21 of 26, with the right sign in 48 of 62 changes over 0.1 eV. Whether the flat cluster of six is the lower gave the observed wetting in 50 of 59 pairs, and wrongly said 'wets' in 9 and 'does not wet' in 0, while guessing that metals alone are wetted gets 50. No nitride, silica or passivated face was among these. The search can miss a form's lowest cluster, and the slab, its mesh or a sheet's cell can be too small. A search of twice the effort from another seed, on 25 random pairs whose surface mostly stays intact, ended over 0.1 eV lower for 8 of 129 structures and as much higher for 1 (by at most 1.2 eV, or 11% of that one's binding against free atoms). It found 6 forms that the first hadn't, and missed 3. With a denser mesh (and a metal one layer thicker) or a wider sheet, the binding per atom of 12 clusters of four against free atoms moved by at most 0.09 eV (2%). Heaped less flat moved by at most 0.11 eV (10% of its mean size), but for one case whose new search missed the lowest heap, by 2.0 eV."], "members": [{"member": "2 atoms", "note": "Its own record lists doubts.", "PBEsol": 0.47, "r²SCAN+rVV10": -0.16, "RPBE": 0.11}, {"member": "3 atoms", "note": "Its own record lists doubts.", "PBEsol": 0.75, "r²SCAN+rVV10": 0.49, "RPBE": 0.68}, {"member": "4 atoms", "note": "Its own record lists doubts.", "PBEsol": 0.78, "r²SCAN+rVV10": 0.35, "RPBE": 0.53}, {"member": "5 atoms", "note": "Its own record lists doubts.", "PBEsol": 0.63, "r²SCAN+rVV10": 0.36, "RPBE": 0.51}, {"member": "6 atoms", "note": "Its own record lists doubts.", "PBEsol": 0.55, "r²SCAN+rVV10": 0.17, "RPBE": 0.26}], "agreement": {"margin": 0.05, "all methods": {"on_each_member's_sign": {"agree": 4, "disagree": 1}, "on_each_pair's_order": {"agree": 8, "disagree": 0, "too_close_to_tell": 2}}, "r²SCAN+rVV10 against PBEsol": {"on_each_member's_sign": {"agree": 4, "disagree": 1}, "on_each_pair's_order": {"agree": 8, "disagree": 0, "too_close_to_tell": 2}, "mean_difference": -0.394, "mean_absolute_difference_as_percent_of_the_mean_size": 61.9, "mean_absolute_difference_in_changes_between_members_as_percent_of_their_mean_size": 109.8}, "RPBE against PBEsol": {"on_each_member's_sign": {"agree": 5, "disagree": 0}, "on_each_pair's_order": {"agree": 8, "disagree": 0, "too_close_to_tell": 2}, "mean_difference": -0.218, "mean_absolute_difference_as_percent_of_the_mean_size": 34.3, "mean_absolute_difference_in_changes_between_members_as_percent_of_their_mean_size": 91.5}}}, {"quantity": "energy per atom over the bulk metal, in eV", "methods_and_checks": ["Slab DFT in our DFT code, on the lowest flat and heaped clusters that a search with learned potentials and DFT found. Each semilocal method relaxed those, and any hybrid's or VASP's values are single points. A positive binding is a gain. One that breaks or much stretches a bond of the slab counts as reacted, and is used only where no other was found, or where most clusters react. A cluster is heaped if an atom sits on top of others, or stands over 1.2 Å above one and clearly further from the slab, so an upright one counts. Any other is called flat, and can be tilted, puckered or even three-dimensional. Either may be a saddle. This method missed our own marks against measurements. In r²SCAN+rVV10, dimers' binding on metals had a median error of 47% (0.09 eV; always guessing the measured median gives 34%), too strong in 6 of 14, with the right sign in 10 of 11 changes over 0.1 eV. Lone atoms' binding, nearly all on metals, had a median error of 26% (0.53 eV; always guessing the measured median gives 15%), too strong in 21 of 26, with the right sign in 48 of 62 changes over 0.1 eV. Whether the flat cluster of six is the lower gave the observed wetting in 50 of 59 pairs, and wrongly said 'wets' in 9 and 'does not wet' in 0, while guessing that metals alone are wetted gets 50. No nitride, silica or passivated face was among these. The search can miss a form's lowest cluster, and the slab, its mesh or a sheet's cell can be too small. A search of twice the effort from another seed, on 25 random pairs whose surface mostly stays intact, ended over 0.1 eV lower for 8 of 129 structures and as much higher for 1 (by at most 1.2 eV, or 11% of that one's binding against free atoms). It found 6 forms that the first hadn't, and missed 3. With a denser mesh (and a metal one layer thicker) or a wider sheet, the binding per atom of 12 clusters of four against free atoms moved by at most 0.09 eV (2%). Heaped less flat moved by at most 0.11 eV (10% of its mean size), but for one case whose new search missed the lowest heap, by 2.0 eV."], "members": [{"member": "2 atoms", "note": "Its own record lists doubts.", "PBEsol": 0.64, "r²SCAN+rVV10": 0.54, "RPBE": 0.56}, {"member": "3 atoms", "note": "Its own record lists doubts.", "PBEsol": 0.47, "r²SCAN+rVV10": 0.35, "RPBE": 0.35}, {"member": "4 atoms", "note": "Its own record lists doubts.", "PBEsol": 0.38, "r²SCAN+rVV10": 0.29, "RPBE": 0.29}, {"member": "5 atoms", "note": "Its own record lists doubts.", "PBEsol": 0.35, "r²SCAN+rVV10": 0.25, "RPBE": 0.25}, {"member": "6 atoms", "note": "Its own record lists doubts.", "PBEsol": 0.34, "r²SCAN+rVV10": 0.26, "RPBE": 0.27}], "agreement": {"margin": 0.04, "all methods": {"on_each_member's_sign": {"agree": 5, "disagree": 0}, "on_each_pair's_order": {"agree": 7, "disagree": 0, "too_close_to_tell": 3}}, "r²SCAN+rVV10 against PBEsol": {"on_each_member's_sign": {"agree": 5, "disagree": 0}, "on_each_pair's_order": {"agree": 7, "disagree": 0, "too_close_to_tell": 3}, "mean_difference": -0.098, "mean_absolute_difference_as_percent_of_the_mean_size": 22.5, "mean_absolute_difference_in_changes_between_members_as_percent_of_their_mean_size": 12.5}, "RPBE against PBEsol": {"on_each_member's_sign": {"agree": 5, "disagree": 0}, "on_each_pair's_order": {"agree": 7, "disagree": 0, "too_close_to_tell": 3}, "mean_difference": -0.092, "mean_absolute_difference_as_percent_of_the_mean_size": 21.1, "mean_absolute_difference_in_changes_between_members_as_percent_of_their_mean_size": 16.7}}}, {"quantity": "heaped less flat, for the whole cluster (positive if flat is lower), in eV", "methods_and_checks": ["Slab DFT in our DFT code, on the lowest flat and heaped clusters that a search with learned potentials and DFT found. Each semilocal method relaxed those, and any hybrid's or VASP's values are single points. A positive binding is a gain. One that breaks or much stretches a bond of the slab counts as reacted, and is used only where no other was found, or where most clusters react. A cluster is heaped if an atom sits on top of others, or stands over 1.2 Å above one and clearly further from the slab, so an upright one counts. Any other is called flat, and can be tilted, puckered or even three-dimensional. Either may be a saddle. This method missed our own marks against measurements. In r²SCAN+rVV10, dimers' binding on metals had a median error of 47% (0.09 eV; always guessing the measured median gives 34%), too strong in 6 of 14, with the right sign in 10 of 11 changes over 0.1 eV. Lone atoms' binding, nearly all on metals, had a median error of 26% (0.53 eV; always guessing the measured median gives 15%), too strong in 21 of 26, with the right sign in 48 of 62 changes over 0.1 eV. Whether the flat cluster of six is the lower gave the observed wetting in 50 of 59 pairs, and wrongly said 'wets' in 9 and 'does not wet' in 0, while guessing that metals alone are wetted gets 50. No nitride, silica or passivated face was among these. The search can miss a form's lowest cluster, and the slab, its mesh or a sheet's cell can be too small. A search of twice the effort from another seed, on 25 random pairs whose surface mostly stays intact, ended over 0.1 eV lower for 8 of 129 structures and as much higher for 1 (by at most 1.2 eV, or 11% of that one's binding against free atoms). It found 6 forms that the first hadn't, and missed 3. With a denser mesh (and a metal one layer thicker) or a wider sheet, the binding per atom of 12 clusters of four against free atoms moved by at most 0.09 eV (2%). Heaped less flat moved by at most 0.11 eV (10% of its mean size), but for one case whose new search missed the lowest heap, by 2.0 eV."], "members": [{"member": "4 atoms", "note": "Its own record lists doubts.", "PBEsol": 1.79, "r²SCAN+rVV10": 2.27, "RPBE": 1.87}, {"member": "5 atoms", "note": "Its own record lists doubts.", "PBEsol": 1.35, "RPBE": 1.39}, {"member": "6 atoms", "note": "Its own record lists doubts.", "PBEsol": 0.97, "r²SCAN+rVV10": 1.11, "RPBE": 0.84}], "agreement": {"margin": 0.05, "all methods": {"on_each_member's_sign": {"agree": 3, "disagree": 0}, "on_each_pair's_order": {"agree": 3, "disagree": 0}}, "RPBE against PBEsol": {"on_each_member's_sign": {"agree": 3, "disagree": 0}, "on_each_pair's_order": {"agree": 3, "disagree": 0}, "mean_difference": -0.00333, "mean_absolute_difference_as_percent_of_the_mean_size": 6.1, "mean_absolute_difference_in_changes_between_members_as_percent_of_their_mean_size": 25.6}, "r²SCAN+rVV10 against PBEsol": {"on_each_member's_sign": {"agree": 2, "disagree": 0}, "on_each_pair's_order": {"agree": 1, "disagree": 0}, "mean_difference": 0.31, "mean_absolute_difference_as_percent_of_the_mean_size": 22.5, "mean_absolute_difference_in_changes_between_members_as_percent_of_their_mean_size": 41.5}}}]}